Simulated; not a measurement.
{"material": "P6₃/mcm Hf₅Si₃(10-10) on Cmcm Gd₃NbO₇(100)", "family": "metals on semiconductors and insulators", "design": {"substrate": "Gd3NbO7", "film": "Hf5Si3", "fit": 1}, "method": "One abrupt interface between two stoichiometric slabs in vacuum, at 0 K, with the film strained to the substrate. Indices are on the axes of each space group's standard setting. Each crystal was relaxed beforehand in r²SCAN+rVV10 in VASP. The learned potential PET-MAD ranked its faces and endings, and with D3 chose the arrangement, and but for magnetic metals and some other magnets set the film's thinning and inner displacements and each slab's far face, which DFT holds as they are. r²SCAN+rVV10 in our DFT code (PAW, 480 eV, dipole correction) relaxed up to 6 Å on each side of the interface, and the same atoms of each slab alone, for up to three pairs of endings. The values are those of the pair with the highest work of separation less the cost of its two cuts, which is the potential's less what the bare slabs gain in DFT. Band edges are those of the unstrained bulk crystals in HSE06, plus any spin–orbit shift from r²SCAN in VASP, lined up by the atoms' potentials in each slab's middle, and followed to the interface along any field there.", "check_against_measurements": {"summary": "The barriers were compared with published measurements on 249 pairs, whatever face was measured and with a pair's two barriers related by its measured gap, and were 0.45 eV off for electrons and 0.53 for holes (root mean square), with the largest misses on wide gaps. Their differences between two substrates under one metal beat predicting none, though for electrons only narrowly without the gaps of over 5 eV, but those between two metals on one substrate didn't: they were 0.44 eV off against 0.38, though 70% of those measured at 0.2 eV or more had the right sign. The works were compared with those of 62 pairs, mostly from liquid drops on ceramics or glass and then raised by 28% (the median by which the solid metals' calculated surface energies exceed their liquids' measured surface tensions), and were 0.76 J/m² too high on average, most of all on nitrides, SiC and diamond, and their differences were worse than predicting none (1.04 against 0.54 J/m²). The dipole is unchecked. Where two metals' barriers were calculated to differ by 0.65 eV or more, the measured difference was typically a third of that, so a ranking of metals is the calculation's, and may not hold in real contacts. The 25 electron barriers that were calculated at 0.6 eV or less, with 1.5 eV or more for holes, were 0.5 eV too low on average. About a fifth of the library was added after this comparison: most of its magnets, ordered alloys and semimetals, every crystal of over 24 atoms, and those with Pr, Nd or a noble gas. Eleven electron barriers with those metals, seven of them Cr's, were then 0.77 eV off, or 0.43 without Cr on BN, which was 2.2 eV too low. Three more were stopped unfinished.", "properties": {"electron barrier": {"bar": "missed, with an error in a change of substrate of 0.63 eV, against a bar of 0.40 and 1.31 for predicting no change", "least_change_taken_as_resolved": "0.65 eV"}, "hole barrier": {"bar": "missed, with an error in a change of substrate of 0.80 eV, against a bar of 0.40 and 1.71 for predicting no change", "least_change_taken_as_resolved": "0.8 eV"}}, "failed": {"a barrier's change between two metals on one substrate": "an error of 0.44 eV, against a bar of 0.40 and 0.38 for predicting no change", "work of separation": "an error in a change of 1.04 J/m², against a bar of 0.45 and 0.54 for predicting no change"}}, "known_limit": "Against measurements of liquid metals on crystals with a gap, this method's works of separation did worse than predicting no change. They are those of ideal, clean faces, and can be many times the measured ones, above all on diamond, SiC and nitrides. Where our DFT code holds a lanthanide's 4f shell in the core, it uses pslibrary's PAW files with an added f projector. That projector was set by agreement with VASP, so a repeat in VASP isn't wholly independent.", "warnings": ["The 4f electrons of Gd are held in the core, as for a trivalent atom, by pslibrary's PAW files with an added f projector that was set by agreement with VASP.", "Nothing tests how far the two crystals would react in time, or whether this interface could be grown. Other faces, endings or oxygen contents can give very different values."], "caution": "Some of these results are doubtful; see the notes after them.", "substrate": {"formula": "Gd3NbO7", "space_group": "Cmcm", "lattice_lengths_A": [7.429, 10.543, 7.512], "face": "(100)", "cells_in_the_ending": 1, "outer_planes_before_relaxing": "Gd₂, O₄ at 0.5 Å, Gd₂Nb₂O₆ at 2.0 Å (the cut goes through a plane of Gd₄O₄, and leaves it partly filled, with Gd₂)", "on_the_relaxed_bare_face": "each element's outermost atom lies at a depth of 0.0 Å for O, 0.1 Å for Gd and 1.7 Å for Nb", "hse06_gap_eV": 4.26, "r2scan_rvv10_gap_without_spin_orbit_coupling_eV": 3.24, "spin_orbit_coupling_included": true, "bare_ionisation_energy_eV": 5.43, "bare_electron_affinity_eV": 1.17}, "film": {"formula": "Hf5Si3", "space_group": "P6_3/mcm", "lattice_lengths_A": [7.846, 7.846, 5.456], "face": "(10-10)", "cells_in_the_ending": 1, "outer_planes_before_relaxing": "Hf₂, Hf₂ at 0.5 Å, Si₂ at 0.9 Å, Si₂ at 2.4 Å", "on_the_relaxed_bare_face": "each element's outermost atom lies at a depth of 0.0 Å for Hf and 0.9 Å for Si", "note": "The lattice lengths are the unstrained crystal's, and the bare levels the strained film's.", "bare_work_function_eV": 4.22}, "fit": "2 cells of Hf₅Si₃(10-10) on 1 of Gd₃NbO₇(100), with [1-210] along [001], in 79.2 Å² and 174 atoms; the film is strained by −3.4% and −4.2% in the plane and +2.3% along its normal", "values": {"electron_barrier_eV": 0.35, "hole_barrier_eV": 3.91, "work_of_separation_J_per_m2": 2.23, "shortest_distance_across_A": 2.13, "interface_dipole_eV": 2.7}, "standard_errors": {"work_of_separation_J_per_m2": 0.05, "electron_barrier_eV": 0.23, "hole_barrier_eV": 0.23, "interface_dipole_eV": 0.24, "shortest_distance_across_A": 0.09}, "definitions": {"electron_barrier_eV": "The substrate's conduction edge less the Fermi level.", "hole_barrier_eV": "The Fermi level less the substrate's valence edge.", "work_of_separation_J_per_m2": "The energy to part the interface into two relaxed slabs, with the film still strained.", "shortest_distance_across_A": "The shortest distance between an atom of the substrate and one of the film.", "interface_dipole_eV": "How far joining raises the film's levels against the substrate's, from where a common vacuum level puts them.", "standard_errors": "Rough allowances for tied endings, a field in a slab, charge in r²SCAN's bands or a semimetal's gap on the k-mesh. They aren't statistical, and leave out the method's own error."}, "search": ["the learned potential PET-MAD, with D3's dispersion, relaxed 72 placings of 9 pairs of endings, and has a work of separation of 2.38 J/m² for this one", "Gd₃NbO₇ ends, before relaxing and in one cell of its face, in Gd₂, O₄ at 0.5 Å, Gd₂Nb₂O₆ at 2.0 Å (the cut goes through a plane of Gd₄O₄, and leaves it partly filled, with Gd₂)", "Hf₅Si₃ ends, before relaxing and in one cell of its face, in Hf₂, Hf₂ at 0.5 Å, Si₂ at 0.9 Å, Si₂ at 2.4 Å", "the potential has no spin, and was given Y in place of Gd"], "other_endings": ["in the same DFT with Gd₃NbO₇ ending in O, Gd₂O₃ at 0.7 Å, Gd₂Nb₂O₆ at 2.3 Å (the cut goes through a plane of Gd₂O₄, and leaves it partly filled, with O), which ranks 0.03 J/m² behind: electron barrier 0.57 eV, hole barrier 3.68 eV, dipole +2.42 eV and work of separation 2.12 J/m², with a bare ionisation energy of 5.48 eV for Gd₃NbO₇ and Hf–O nearest across (its joined cell's furthest atom, of O, moved 1.01 Å; less sure, for an unsettled relaxation)", "in the same DFT with Gd₃NbO₇ ending in Gd₂O₄, Gd₂Nb₂O₆ at 1.7 Å (the cut goes through a plane of Gd₄O₄, and leaves it partly filled, with Gd₂O₄), which ranks 0.11 J/m² behind: electron barrier 0.38 eV, hole barrier 3.88 eV, dipole +3.48 eV and work of separation 2.04 J/m², with a bare ionisation energy of 4.62 eV for Gd₃NbO₇ and Hf–O nearest across (its joined cell's furthest atom, of O, moved 0.69 Å; less sure, for a field in a slab)", "another pair of endings ties with the first, in this ranking or in the potential's alone, so its values could have come first"], "bonding": "shortest distance across 2.13 Å (Hf–O, the film's atom first); contacts within 1.17 times their covalent radii and 0.7 Å of both atoms' shortest: Hf–O 10.1 per nm² at 2.13–2.43 Å, Si–Gd 2.5 per nm² at 2.88–3.08 Å, Hf–Gd 7.6 per nm² at 3.32–4.09 Å", "structure": {"cell_A": [[7.512, 0.0, 0.0], [0.0, 10.543, 0.0], [0.0, 0.0, 46.08]], "symbols": "Gd Gd O O O O Gd Gd Nb Nb O O O O O O O O O O Gd Gd Gd Gd O O O O Gd Gd Nb Nb O O O O O O O O O O Gd Gd Gd Gd O O O O Gd Gd Nb Nb O O O O O O O O O O Gd Gd Gd Gd O O O O Gd Gd Nb Nb O O O O O O O O O O Gd Gd Gd Gd O O O O Gd Gd Nb Nb O O O O O O O O O O Gd Gd Hf Hf Si Si Hf Hf Hf Hf Si Si Si Si Hf Hf Hf Hf Hf Hf Si Si Hf Hf Hf Hf Si Si Si Si Hf Hf Hf Hf Hf Hf Si Si Hf Hf Hf Hf Si Si Si Si Hf Hf Hf Hf Hf Hf Si Si Hf Hf Hf Hf Si Si Si Si Hf Hf Hf Hf", "substrate_atoms": 110, "positions_from_the_learned_potential_A": [[1.88, 7.86, 7.11], [1.87, 3.07, 7.21], [0.4, 6.56, 7.45], [3.36, 6.55, 7.44], [7.38, 3.82, 7.39], [3.89, 3.81, 7.4], [3.9, 10.51, 9.15], [7.37, 10.51, 9.15], [3.82, 5.16, 8.71], [7.46, 5.16, 8.71], [1.87, 1.45, 8.5], [5.63, 9.16, 8.71], [1.88, 4.51, 8.86], [5.63, 5.75, 8.85], [1.88, 9.18, 8.73], [5.64, 1.26, 9.0], [7.34, 3.95, 10.32], [3.93, 3.95, 10.32], [0.21, 6.56, 10.26], [3.55, 6.56, 10.25], [1.88, 2.87, 10.52], [5.63, 7.62, 10.32], [5.63, 2.57, 10.72], [1.88, 7.94, 10.74], [0.3, 1.28, 11.0], [3.45, 1.28, 11.0], [7.24, 9.23, 11.01], [4.03, 9.23, 11.02], [3.76, 5.27, 12.47], [0.0, 5.27, 12.47], [3.76, 0.0, 12.47], [0.0, 0.0, 12.47], [1.88, 6.7, 12.47], [5.63, 3.84, 12.47], [1.88, 9.85, 12.47], [5.63, 0.7, 12.47], [1.88, 3.91, 12.47], [5.63, 6.64, 12.47], [7.27, 9.24, 13.93], [3.99, 9.24, 13.93], [0.24, 1.3, 13.93], [3.52, 1.3, 13.93], [1.88, 8.1, 14.2], [5.63, 2.44, 14.2], [5.63, 7.72, 14.46], [1.88, 2.83, 14.46], [0.24, 6.58, 14.73], [3.52, 6.58, 14.73], [7.27, 3.97, 14.73], [3.99, 3.97, 14.73], [3.76, 0.0, 16.19], [0.0, 0.0, 16.19], [3.76, 5.27, 16.19], [0.0, 5.27, 16.19], [1.88, 1.43, 16.19], [5.63, 9.11, 16.19], [1.88, 4.57, 16.19], [5.63, 5.97, 16.19], [1.88, 9.18, 16.19], [5.63, 1.37, 16.19], [7.27, 3.97, 17.65], [3.99, 3.97, 17.65], [0.24, 6.58, 17.65], [3.52, 6.58, 17.65], [1.88, 2.83, 17.91], [5.63, 7.72, 17.91], [5.63, 2.44, 18.18], [1.88, 8.1, 18.18], [0.24, 1.3, 18.44], [3.52, 1.3, 18.44], [7.27, 9.24, 18.44], [3.99, 9.24, 18.44], [3.72, 5.29, 19.66], [0.05, 5.28, 19.67], [3.77, 10.53, 19.87], [0.05, 10.53, 19.86], [1.88, 6.65, 19.81], [5.6, 3.81, 20.0], [1.89, 9.8, 19.89], [5.64, 0.67, 19.9], [1.89, 3.86, 20.0], [5.65, 6.58, 19.8], [7.29, 9.13, 21.3], [4.0, 9.13, 21.3], [0.28, 1.28, 21.37], [3.47, 1.28, 21.4], [1.91, 7.93, 21.6], [5.61, 2.33, 21.59], [5.66, 7.63, 21.75], [1.87, 2.72, 22.19], [0.26, 6.34, 22.02], [3.57, 6.28, 21.98], [7.1, 3.63, 22.72], [4.22, 3.53, 23.11], [3.64, 10.41, 23.42], [0.1, 10.4, 23.33], [3.76, 5.34, 23.65], [0.05, 5.23, 23.58], [1.84, 1.27, 23.75], [5.61, 9.0, 23.51], [1.91, 4.71, 23.56], [5.66, 6.02, 23.47], [1.88, 9.08, 23.38], [5.64, 1.08, 23.39], [7.45, 3.72, 25.35], [4.73, 4.57, 25.71], [0.03, 6.38, 25.28], [3.45, 6.65, 25.06], [5.6, 7.65, 25.06], [5.57, 2.61, 24.87], [1.78, 10.27, 38.84], [5.66, 7.64, 38.84], [4.5, 10.27, 38.97], [2.94, 7.63, 38.97], [6.51, 10.27, 37.24], [0.93, 7.64, 37.24], [3.72, 6.32, 36.67], [3.72, 8.95, 36.67], [6.03, 7.64, 36.22], [1.42, 10.27, 36.22], [5.18, 10.27, 34.75], [2.26, 7.64, 34.75], [7.48, 6.32, 34.31], [7.48, 8.95, 34.3], [4.69, 7.63, 33.79], [2.76, 10.27, 33.8], [5.51, 10.27, 32.02], [1.93, 7.64, 32.02], [0.76, 10.28, 32.02], [6.68, 7.63, 32.02], [2.75, 10.27, 30.27], [4.67, 7.64, 30.29], [7.48, 6.32, 29.76], [7.49, 8.96, 29.73], [2.26, 7.59, 29.28], [5.17, 10.29, 29.35], [1.4, 10.3, 27.76], [5.99, 7.6, 27.89], [3.68, 6.33, 27.17], [3.71, 9.0, 27.5], [0.89, 7.62, 26.82], [6.46, 10.28, 26.94], [1.78, 5.0, 38.84], [5.66, 2.37, 38.84], [4.5, 5.0, 38.97], [2.94, 2.36, 38.97], [6.51, 5.0, 37.24], [0.93, 2.36, 37.24], [3.72, 1.05, 36.67], [3.72, 3.68, 36.67], [6.03, 2.36, 36.22], [1.42, 5.0, 36.22], [5.18, 5.0, 34.75], [2.26, 2.37, 34.75], [7.48, 1.05, 34.31], [7.48, 3.68, 34.3], [4.69, 2.36, 33.79], [2.76, 5.0, 33.8], [5.51, 5.0, 32.02], [1.93, 2.36, 32.02], [0.76, 5.01, 32.02], [6.68, 2.36, 32.02], [2.78, 4.99, 30.3], [4.68, 2.36, 30.28], [7.49, 1.05, 29.75], [7.49, 3.69, 29.74], [2.26, 2.35, 29.29], [5.18, 5.04, 29.26], [1.48, 5.02, 27.9], [6.03, 2.35, 27.88], [3.72, 1.04, 27.34], [3.73, 3.67, 27.42], [0.91, 2.43, 26.73], [6.59, 5.0, 26.86]], "relaxed_positions_A": [[1.88, 7.86, 7.11], [1.87, 3.07, 7.21], [0.4, 6.56, 7.45], [3.36, 6.55, 7.44], [7.38, 3.82, 7.39], [3.89, 3.81, 7.4], [3.9, 10.51, 9.15], [7.37, 10.51, 9.15], [3.82, 5.16, 8.71], [7.46, 5.16, 8.71], [1.87, 1.45, 8.5], [5.63, 9.16, 8.71], [1.88, 4.51, 8.86], [5.63, 5.75, 8.85], [1.88, 9.18, 8.73], [5.64, 1.26, 9.0], [7.34, 3.95, 10.32], [3.93, 3.95, 10.32], [0.21, 6.56, 10.26], [3.55, 6.56, 10.25], [1.88, 2.87, 10.52], [5.63, 7.62, 10.32], [5.63, 2.57, 10.72], [1.88, 7.94, 10.74], [0.3, 1.28, 11.0], [3.45, 1.28, 11.0], [7.24, 9.23, 11.01], [4.03, 9.23, 11.02], [3.76, 5.27, 12.47], [0.0, 5.27, 12.47], [3.76, 0.0, 12.47], [0.0, 0.0, 12.47], [1.88, 6.7, 12.47], [5.63, 3.84, 12.47], [1.88, 9.85, 12.47], [5.63, 0.7, 12.47], [1.88, 3.91, 12.47], [5.63, 6.64, 12.47], [7.27, 9.24, 13.93], [3.99, 9.24, 13.93], [0.24, 1.3, 13.93], [3.52, 1.3, 13.93], [1.88, 8.1, 14.2], [5.63, 2.44, 14.2], [5.63, 7.72, 14.46], [1.88, 2.83, 14.46], [0.24, 6.58, 14.73], [3.52, 6.58, 14.73], [7.27, 3.97, 14.73], [3.99, 3.97, 14.73], [3.76, 0.0, 16.19], [0.0, 0.0, 16.19], [3.76, 5.27, 16.19], [0.0, 5.27, 16.19], [1.88, 1.43, 16.19], [5.63, 9.11, 16.19], [1.88, 4.57, 16.19], [5.63, 5.97, 16.19], [1.88, 9.18, 16.19], [5.63, 1.37, 16.19], [7.27, 3.97, 17.65], [3.99, 3.97, 17.65], [0.24, 6.58, 17.65], [3.52, 6.58, 17.65], [1.88, 2.83, 17.91], [5.63, 7.72, 17.91], [5.63, 2.44, 18.18], [1.88, 8.1, 18.18], [0.24, 1.3, 18.44], [3.52, 1.3, 18.44], [7.27, 9.24, 18.44], [3.99, 9.24, 18.44], [3.72, 5.28, 19.72], [0.04, 5.27, 19.77], [3.75, 10.52, 19.9], [0.04, 10.53, 19.91], [1.88, 6.64, 19.82], [5.6, 3.84, 20.0], [1.88, 9.81, 19.89], [5.64, 0.67, 19.91], [1.89, 3.84, 20.03], [5.64, 6.58, 19.82], [7.3, 9.14, 21.31], [3.98, 9.14, 21.3], [0.29, 1.28, 21.37], [3.47, 1.28, 21.39], [1.88, 7.92, 21.65], [5.62, 2.33, 21.63], [5.66, 7.6, 21.81], [1.89, 2.76, 22.27], [0.21, 6.34, 22.06], [3.59, 6.3, 22.05], [7.15, 3.63, 22.75], [4.2, 3.56, 23.13], [3.66, 10.41, 23.45], [0.1, 10.4, 23.48], [3.75, 5.37, 23.77], [0.02, 5.21, 23.71], [1.86, 1.27, 23.81], [5.61, 9.01, 23.53], [1.9, 4.78, 23.64], [5.66, 6.01, 23.57], [1.89, 9.05, 23.48], [5.65, 1.1, 23.44], [7.47, 3.76, 25.41], [4.73, 4.66, 25.79], [0.05, 6.44, 25.35], [3.44, 6.72, 25.13], [5.61, 7.71, 25.15], [5.55, 2.64, 24.94], [1.77, 10.28, 38.95], [5.64, 7.65, 38.94], [4.49, 10.28, 39.08], [2.92, 7.64, 39.08], [6.49, 10.28, 37.35], [0.92, 7.65, 37.35], [3.71, 6.33, 36.77], [3.71, 8.96, 36.77], [6.01, 7.65, 36.33], [1.4, 10.28, 36.33], [5.17, 10.28, 34.85], [2.25, 7.65, 34.85], [7.46, 6.33, 34.41], [7.46, 8.96, 34.41], [4.67, 7.65, 33.9], [2.74, 10.28, 33.9], [5.5, 10.28, 32.13], [1.92, 7.65, 32.13], [0.74, 10.29, 32.13], [6.67, 7.64, 32.13], [2.74, 10.26, 30.38], [4.66, 7.66, 30.41], [7.46, 6.32, 29.87], [7.5, 8.96, 29.82], [2.25, 7.53, 29.38], [5.16, 10.29, 29.44], [1.38, 10.33, 27.83], [5.97, 7.6, 28.0], [3.71, 6.32, 27.24], [3.66, 9.0, 27.61], [0.87, 7.65, 26.91], [6.42, 10.29, 27.07], [1.77, 5.01, 38.95], [5.64, 2.38, 38.94], [4.49, 5.01, 39.08], [2.92, 2.37, 39.08], [6.49, 5.01, 37.35], [0.92, 2.37, 37.35], [3.71, 1.06, 36.77], [3.71, 3.69, 36.77], [6.01, 2.37, 36.33], [1.4, 5.01, 36.33], [5.17, 5.01, 34.85], [2.25, 2.38, 34.85], [7.46, 1.06, 34.41], [7.46, 3.69, 34.41], [4.67, 2.37, 33.9], [2.74, 5.01, 33.9], [5.5, 5.01, 32.13], [1.92, 2.38, 32.13], [0.74, 5.02, 32.13], [6.67, 2.37, 32.13], [2.78, 4.98, 30.44], [4.67, 2.37, 30.38], [7.47, 1.06, 29.84], [7.47, 3.7, 29.83], [2.25, 2.36, 29.38], [5.17, 5.05, 29.37], [1.5, 5.07, 28.03], [6.02, 2.36, 27.97], [3.7, 1.03, 27.38], [3.74, 3.68, 27.5], [0.9, 2.47, 26.85], [6.59, 5.02, 26.98]], "largest_force_eV_per_A": 0.055}, "notes_on_the_results": {"warnings": ["Gd₃NbO₇'s bare levels, and so the dipole, are those of its partly filled plane, and may be far from a real surface's. So may the line-up, where the crystals hardly bond.", "The Fermi level has reached r²SCAN's own conduction band, whose carriers hold it back, so the barriers are less sure. The edges are read just behind the relaxed atoms.", "The joined cell has rearranged, moving an atom of O in Gd₃NbO₇ by 1.2 Å, and another search could end elsewhere.", "Alone, the slab of Gd₃NbO₇ has rearranged, moving an atom of Gd by 1.5 Å. Its bare levels are that slab's, and the work is measured against it."]}, "run_times": ["structure search with the learned potential PET-MAD and D3 (174 atoms): 1,090 s on 16 vCPUs (AMD EPYC).", "r²SCAN+rVV10 potentials and edges of a bulk crystal in our DFT code (22 atoms): 8 s on 16 vCPUs (AMD EPYC).", "HSE06 band edges of a bulk crystal in our DFT code (22 atoms): 48 s on 60 vCPUs (AMD EPYC).", "r²SCAN+rVV10 relaxation of a slab in our DFT code, 12 runs (110 to 174 atoms): 489 to 12,661 s each on 16 vCPUs (AMD EPYC, Intel Xeon).", "r²SCAN+rVV10 single point of a slab in our DFT code, 3 runs (174 atoms): 1,182 to 2,999 s each on 60 vCPUs (AMD EPYC, Intel Xeon).", "r²SCAN+rVV10 single point of a slab in our DFT code, 3 runs (110 atoms): 427 to 786 s each on 16 vCPUs (Intel Xeon).", "r²SCAN+rVV10 relaxation of a slab in our DFT code (64 atoms): 120 s on 16 vCPUs (Intel Xeon).", "r²SCAN+rVV10 single point of a slab in our DFT code (64 atoms): 70 s on 16 vCPUs (Intel Xeon)."]}